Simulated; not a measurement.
{"material": "R-3c Ga₂O₃(10-11) on I4₁/a HfGeO₄(001)", "family": "junctions of semiconductors and insulators", "design": {"substrate": "HfGeO4", "film": "Ga2O3 R-3c", "fit": 1}, "method": "One abrupt interface between two stoichiometric slabs in vacuum, at 0 K, with the film strained to the substrate. Indices are on the axes of each space group's standard setting. Each crystal was relaxed beforehand in r²SCAN+rVV10 in VASP. The learned potential PET-MAD ranked its faces and endings, and with D3 chose the arrangement, and but for magnetic metals and some other magnets set the film's thinning and inner displacements and each slab's far face, which DFT holds as they are. r²SCAN+rVV10 in our DFT code (PAW, 480 eV, dipole correction) relaxed up to 6 Å on each side of the interface, and the same atoms of each slab alone, for up to three pairs of endings. The values are those of the pair with the highest work of separation less the cost of its two cuts, which is the potential's less what the bare slabs gain in DFT. Band edges are those of the unstrained bulk crystals in HSE06, plus any spin–orbit shift from r²SCAN in VASP, lined up by the atoms' potentials in each slab's middle, and followed to the interface along any field there.", "check_against_measurements": {"summary": "The valence offsets were compared with published measurements on 103 pairs, whatever face was measured, and the conduction offsets on 40, many of them derived from measured gaps. They were 0.91 and 0.93 eV off (root mean square). Half of the valence offsets were within 0.38 eV, but 19 missed by over 1 eV, and the worst by 3.9 eV. Sorted afterwards, those with a face that is said to be made neutral by a partly filled plane, or with a warning of a field, did no better than predicting no change, and those with a gap of over 6 eV were about 1.2 eV off. The work and the dipole are unchecked. About a fifth of the library was added after this comparison: most of its magnets, ordered alloys and semimetals, every crystal of over 24 atoms, and those with Pr, Nd or a noble gas.", "properties": {"valence offset": {"bar": "missed, with a mean error in a change of 0.92 eV, against a bar of 0.35 and 1.76 for predicting no change", "least_change_taken_as_resolved": "0.95 eV"}, "conduction offset": {"bar": "missed, with a mean error in a change of 0.70 eV, against a bar of 0.35 and 1.42 for predicting no change", "least_change_taken_as_resolved": "0.95 eV"}}}, "known_limit": "Our DFT code often warns that a k-mesh, which is shifted off Γ, lacks the crystal's symmetry. For 107 bulk crystals with that warning, the HSE06 gaps were within 0.1 eV of VASP's. Its effect on the slabs is untested.", "warnings": ["Nothing tests how far the two crystals would react in time, or whether this interface could be grown. Other faces, endings or oxygen contents can give very different values."], "substrate": {"formula": "HfGeO4", "space_group": "I4_1/a", "lattice_lengths_A": [4.846, 4.846, 10.453], "face": "(001)", "cells_in_the_ending": 1, "outer_planes_before_relaxing": "O₂, HfGe at 0.9 Å, O₂ at 1.7 Å, O₂ at 2.6 Å", "on_the_relaxed_bare_face": "each element's outermost atom lies at a depth of 0.0 Å for O, 0.7 Å for Ge and 1.0 Å for Hf", "hse06_gap_eV": 6.24, "r2scan_rvv10_gap_without_spin_orbit_coupling_eV": 5.04, "spin_orbit_coupling_included": true, "bare_ionisation_energy_eV": 8.93, "bare_electron_affinity_eV": 2.69}, "film": {"formula": "Ga2O3", "space_group": "R-3c", "lattice_lengths_A": [4.985, 4.985, 13.421], "face": "(10-11)", "cells_in_the_ending": 1, "outer_planes_before_relaxing": "O, Ga at 0.4 Å, O at 0.8 Å, Ga at 1.2 Å", "on_the_relaxed_bare_face": "each element's outermost atom lies at a depth of 0.0 Å for O and 0.8 Å for Ga", "note": "The lattice lengths are the unstrained crystal's, and the bare levels the strained film's.", "hse06_gap_eV": 4.63, "r2scan_rvv10_gap_without_spin_orbit_coupling_eV": 3.53, "spin_orbit_coupling_included": true, "bare_ionisation_energy_eV": 9.11, "bare_electron_affinity_eV": 4.47}, "fit": "2 cells of Ga₂O₃(10-11) on 2 of HfGeO₄(001), with [1-210] along [100], in 47.0 Å² and 174 atoms; the film is strained by +3.1% and −2.8% in the plane and +0.4% along its normal", "values": {"valence_offset_eV": 0.55, "conduction_offset_eV": -1.06, "work_of_separation_J_per_m2": 1.5, "shortest_distance_across_A": 1.85, "interface_dipole_eV": 0.73, "alignment": "straddling (type I), with the lower conduction edge in Ga₂O₃ and the higher valence edge in Ga₂O₃"}, "standard_errors": {}, "definitions": {"valence_offset_eV": "The film's valence edge less the substrate's.", "conduction_offset_eV": "The film's conduction edge less the substrate's.", "work_of_separation_J_per_m2": "The energy to part the interface into two relaxed slabs, with the film still strained.", "shortest_distance_across_A": "The shortest distance between an atom of the substrate and one of the film.", "interface_dipole_eV": "How far joining raises the film's levels against the substrate's, from where a common vacuum level puts them."}, "search": ["the learned potential PET-MAD, with D3's dispersion, relaxed 32 placings, and has a work of separation of 1.42 J/m² for this one", "HfGeO₄ ends, before relaxing and in one cell of its face, in O₂, HfGe at 0.9 Å, O₂ at 1.7 Å, O₂ at 2.6 Å", "Ga₂O₃ ends, before relaxing and in one cell of its face, in O, Ga at 0.4 Å, O at 0.8 Å, Ga at 1.2 Å"], "other_endings": [], "bonding": "shortest distance across 1.85 Å (Ga–O, the film's atom first); contacts within 1.17 times their covalent radii and 0.7 Å of both atoms' shortest: Ga–O 6.4 per nm² at 1.85–2.10 Å, O–Ge 2.1 per nm² at 1.93 Å, O–Hf 2.1 per nm² at 2.07 Å", "structure": {"cell_A": [[4.846, 0.0, 0.0], [0.0, 9.691, 0.0], [0.0, 0.0, 50.4]], "symbols": "O O Hf Ge O O O O Hf Ge O O O O Hf Ge O O O O Hf Ge O O O O Hf Ge O O O O Hf Ge O O O O Hf Ge O O O O Hf Ge O O O O Hf Ge O O O O Hf Ge O O O O Hf Ge O O O O Hf Ge O O O O Hf Ge O O O O Hf Ge O O O Ga O Ga O O Ga O Ga O O Ga O Ga O O Ga O Ga O O Ga O Ga O O Ga O Ga O O Ga O Ga O O Ga O Ga O O Ga O Ga O O Ga O Ga O O Ga O Ga O O Ga O Ga O O Ga O Ga O O Ga O Ga O O Ga O Ga O O Ga O Ga O O Ga O Ga O O Ga O Ga O", "substrate_atoms": 84, "positions_from_the_learned_potential_A": [[3.8, 3.6, 6.7], [1.05, 1.24, 6.7], [2.42, 2.42, 7.68], [0.0, 9.69, 7.42], [3.6, 0.88, 8.37], [1.24, 3.97, 8.37], [1.32, 1.58, 9.39], [3.52, 3.27, 9.39], [2.42, 9.69, 10.2], [4.85, 2.42, 10.21], [0.84, 3.73, 11.06], [4.0, 1.12, 11.06], [1.58, 1.12, 11.97], [3.26, 3.72, 11.97], [0.0, 0.0, 12.84], [2.42, 2.42, 12.84], [1.12, 3.26, 13.7], [3.72, 1.58, 13.7], [3.72, 4.01, 14.59], [1.12, 0.84, 14.59], [0.0, 2.42, 15.45], [2.42, 0.0, 15.45], [3.26, 1.3, 16.31], [1.58, 3.54, 16.31], [4.01, 3.54, 17.2], [0.84, 1.3, 17.2], [2.42, 2.42, 18.06], [0.0, 0.0, 18.06], [3.52, 0.82, 18.9], [1.3, 4.02, 18.94], [1.3, 1.6, 19.82], [3.57, 3.31, 19.81], [2.39, 9.67, 20.65], [0.05, 2.52, 20.67], [0.94, 3.75, 21.58], [3.96, 1.2, 21.42], [1.6, 1.12, 22.45], [3.41, 3.73, 22.43], [4.75, 0.03, 23.05], [2.65, 2.34, 23.22], [1.56, 3.29, 24.18], [3.94, 1.52, 24.04], [3.8, 8.45, 6.7], [1.05, 6.09, 6.7], [2.42, 7.27, 7.68], [0.0, 4.84, 7.42], [3.6, 5.72, 8.37], [1.24, 8.81, 8.37], [1.32, 6.42, 9.39], [3.52, 8.11, 9.39], [2.42, 4.84, 10.2], [4.85, 7.27, 10.21], [0.84, 8.58, 11.06], [4.0, 5.96, 11.06], [1.58, 5.97, 11.97], [3.26, 8.57, 11.97], [0.0, 4.85, 12.84], [2.42, 7.27, 12.84], [1.12, 8.11, 13.7], [3.72, 6.43, 13.7], [3.72, 8.85, 14.59], [1.12, 5.68, 14.59], [0.0, 7.27, 15.45], [2.42, 4.85, 15.45], [3.26, 6.15, 16.31], [1.58, 8.39, 16.31], [4.01, 8.39, 17.2], [0.84, 6.15, 17.2], [2.42, 7.27, 18.06], [0.0, 4.85, 18.06], [3.57, 5.7, 18.94], [1.3, 8.85, 18.91], [1.32, 6.42, 19.91], [3.52, 8.09, 19.83], [2.48, 4.85, 20.72], [4.8, 7.22, 20.7], [0.76, 8.61, 21.44], [3.99, 5.98, 21.61], [1.51, 6.09, 22.9], [3.12, 8.56, 22.53], [0.01, 4.84, 23.48], [2.34, 7.45, 23.77], [0.73, 8.32, 24.2], [3.67, 6.37, 24.37], [2.6, 0.4, 43.7], [4.07, 1.07, 42.93], [0.42, 2.48, 42.81], [4.31, 4.11, 42.48], [2.51, 4.39, 42.13], [3.21, 1.79, 41.36], [1.59, 2.7, 41.21], [0.21, 4.09, 40.69], [4.0, 0.61, 40.14], [0.85, 1.38, 39.9], [2.34, 3.66, 39.45], [4.02, 4.42, 39.05], [3.03, 0.96, 38.57], [1.59, 2.34, 38.22], [4.74, 3.12, 37.82], [0.84, 0.54, 37.38], [3.99, 1.32, 36.98], [2.53, 2.7, 36.57], [3.99, 4.08, 36.15], [0.84, 4.86, 35.75], [4.74, 2.28, 35.32], [1.59, 3.06, 34.92], [3.05, 4.44, 34.5], [4.01, 0.98, 34.09], [2.31, 1.76, 33.69], [0.84, 4.02, 33.26], [3.99, 4.8, 32.85], [0.1, 1.34, 32.44], [1.57, 2.72, 32.03], [3.26, 3.5, 31.63], [2.32, 0.92, 31.19], [4.03, 1.65, 30.76], [0.6, 3.05, 30.41], [3.98, 4.43, 30.02], [4.79, 0.38, 29.5], [3.17, 2.59, 29.15], [1.51, 3.43, 28.78], [0.09, 4.83, 28.43], [3.88, 1.39, 27.81], [0.55, 2.36, 27.51], [2.32, 4.36, 27.1], [1.91, 9.59, 26.51], [2.65, 1.58, 26.32], [1.39, 3.09, 26.01], [4.58, 4.1, 25.39], [0.18, 5.25, 43.7], [1.64, 5.92, 42.93], [2.84, 7.32, 42.81], [1.89, 8.95, 42.48], [0.08, 9.24, 42.13], [0.79, 6.64, 41.36], [4.01, 7.55, 41.21], [2.63, 8.94, 40.69], [1.57, 5.45, 40.14], [3.28, 6.22, 39.9], [4.76, 8.51, 39.45], [1.6, 9.26, 39.05], [0.61, 5.8, 38.57], [4.01, 7.19, 38.22], [2.31, 7.97, 37.82], [3.26, 5.38, 37.38], [1.57, 6.16, 36.98], [0.1, 7.55, 36.57], [1.57, 8.93, 36.15], [3.26, 0.02, 35.75], [2.32, 7.12, 35.32], [4.01, 7.91, 34.92], [0.63, 9.29, 34.5], [1.59, 5.82, 34.09], [4.74, 6.6, 33.69], [3.26, 8.86, 33.26], [1.57, 9.65, 32.85], [2.53, 6.18, 32.44], [3.99, 7.57, 32.03], [0.84, 8.35, 31.63], [4.74, 5.76, 31.19], [1.58, 6.54, 30.81], [3.07, 7.91, 30.38], [1.62, 9.28, 29.95], [2.31, 5.23, 29.6], [0.88, 7.51, 29.12], [4.04, 8.22, 28.72], [2.66, 9.51, 28.27], [1.62, 6.16, 27.92], [3.31, 6.91, 27.47], [0.14, 9.22, 26.87], [4.04, 5.15, 26.8], [0.72, 6.4, 26.31], [4.48, 7.75, 25.73], [2.88, 8.58, 25.23]], "relaxed_positions_A": [[3.8, 3.6, 6.7], [1.05, 1.24, 6.7], [2.42, 2.42, 7.68], [0.0, 9.69, 7.42], [3.6, 0.88, 8.37], [1.24, 3.97, 8.37], [1.32, 1.58, 9.39], [3.52, 3.27, 9.39], [2.42, 9.69, 10.2], [4.85, 2.42, 10.21], [0.84, 3.73, 11.06], [4.0, 1.12, 11.06], [1.58, 1.12, 11.97], [3.26, 3.72, 11.97], [0.0, 0.0, 12.84], [2.42, 2.42, 12.84], [1.12, 3.26, 13.7], [3.72, 1.58, 13.7], [3.72, 4.01, 14.59], [1.12, 0.84, 14.59], [0.0, 2.42, 15.45], [2.42, 0.0, 15.45], [3.26, 1.3, 16.31], [1.58, 3.54, 16.31], [4.01, 3.54, 17.2], [0.84, 1.3, 17.2], [2.42, 2.42, 18.06], [0.0, 0.0, 18.06], [3.53, 0.83, 18.9], [1.3, 4.01, 18.94], [1.3, 1.6, 19.82], [3.57, 3.31, 19.8], [2.39, 9.66, 20.65], [0.04, 2.51, 20.67], [0.93, 3.74, 21.59], [3.96, 1.19, 21.43], [1.6, 1.11, 22.46], [3.41, 3.73, 22.42], [4.75, 0.03, 23.07], [2.65, 2.34, 23.22], [1.55, 3.29, 24.18], [3.94, 1.52, 24.04], [3.8, 8.45, 6.7], [1.05, 6.09, 6.7], [2.42, 7.27, 7.68], [0.0, 4.84, 7.42], [3.6, 5.72, 8.37], [1.24, 8.81, 8.37], [1.32, 6.42, 9.39], [3.52, 8.11, 9.39], [2.42, 4.84, 10.2], [4.85, 7.27, 10.21], [0.84, 8.58, 11.06], [4.0, 5.96, 11.06], [1.58, 5.97, 11.97], [3.26, 8.57, 11.97], [0.0, 4.85, 12.84], [2.42, 7.27, 12.84], [1.12, 8.11, 13.7], [3.72, 6.43, 13.7], [3.72, 8.85, 14.59], [1.12, 5.68, 14.59], [0.0, 7.27, 15.45], [2.42, 4.85, 15.45], [3.26, 6.15, 16.31], [1.58, 8.39, 16.31], [4.01, 8.39, 17.2], [0.84, 6.15, 17.2], [2.42, 7.27, 18.06], [0.0, 4.85, 18.06], [3.57, 5.7, 18.94], [1.3, 8.85, 18.91], [1.32, 6.42, 19.91], [3.53, 8.09, 19.82], [2.48, 4.86, 20.73], [4.8, 7.23, 20.7], [0.75, 8.61, 21.45], [3.99, 5.97, 21.61], [1.5, 6.09, 22.89], [3.13, 8.55, 22.52], [0.02, 4.83, 23.47], [2.35, 7.46, 23.76], [0.74, 8.32, 24.21], [3.67, 6.36, 24.37], [2.61, 0.4, 43.69], [4.07, 1.07, 42.92], [0.43, 2.48, 42.8], [4.32, 4.11, 42.47], [2.51, 4.39, 42.12], [3.22, 1.79, 41.35], [1.6, 2.7, 41.2], [0.21, 4.09, 40.68], [4.0, 0.61, 40.13], [0.86, 1.38, 39.89], [2.34, 3.66, 39.44], [4.03, 4.42, 39.04], [3.04, 0.96, 38.56], [1.59, 2.34, 38.21], [4.74, 3.12, 37.81], [0.85, 0.54, 37.37], [4.0, 1.32, 36.97], [2.53, 2.7, 36.56], [4.0, 4.08, 36.14], [0.85, 4.86, 35.74], [4.75, 2.28, 35.31], [1.59, 3.06, 34.91], [3.06, 4.44, 34.49], [4.02, 0.98, 34.08], [2.32, 1.76, 33.68], [0.85, 4.02, 33.25], [4.0, 4.8, 32.84], [0.11, 1.34, 32.43], [1.58, 2.72, 32.02], [3.27, 3.5, 31.62], [2.32, 0.92, 31.18], [4.03, 1.64, 30.75], [0.6, 3.05, 30.4], [3.98, 4.44, 30.01], [4.8, 0.38, 29.5], [3.18, 2.59, 29.15], [1.52, 3.43, 28.77], [0.1, 4.83, 28.43], [3.88, 1.39, 27.8], [0.55, 2.36, 27.51], [2.32, 4.36, 27.1], [1.92, 9.59, 26.5], [2.65, 1.58, 26.31], [1.39, 3.09, 26.01], [4.59, 4.1, 25.39], [0.19, 5.25, 43.69], [1.65, 5.92, 42.92], [2.85, 7.32, 42.8], [1.9, 8.95, 42.47], [0.09, 9.24, 42.12], [0.79, 6.64, 41.35], [4.02, 7.55, 41.2], [2.64, 8.94, 40.68], [1.58, 5.45, 40.13], [3.28, 6.22, 39.89], [4.77, 8.51, 39.44], [1.6, 9.26, 39.04], [0.61, 5.8, 38.56], [4.02, 7.19, 38.21], [2.32, 7.97, 37.81], [3.27, 5.38, 37.37], [1.58, 6.16, 36.97], [0.11, 7.55, 36.56], [1.58, 8.93, 36.14], [3.27, 0.02, 35.74], [2.32, 7.12, 35.31], [4.02, 7.91, 34.91], [0.64, 9.29, 34.49], [1.59, 5.82, 34.08], [4.74, 6.6, 33.68], [3.27, 8.86, 33.25], [1.58, 9.65, 32.84], [2.53, 6.18, 32.43], [4.0, 7.57, 32.02], [0.85, 8.35, 31.62], [4.75, 5.76, 31.18], [1.59, 6.54, 30.8], [3.08, 7.91, 30.37], [1.62, 9.29, 29.94], [2.32, 5.24, 29.59], [0.89, 7.51, 29.11], [4.05, 8.23, 28.71], [2.67, 9.52, 28.26], [1.63, 6.16, 27.92], [3.32, 6.91, 27.46], [0.15, 9.22, 26.87], [4.05, 5.15, 26.79], [0.73, 6.39, 26.3], [4.48, 7.74, 25.74], [2.9, 8.6, 25.22]], "largest_force_eV_per_A": 0.071}, "run_times": ["structure search with the learned potential PET-MAD and D3 (174 atoms): 737 s on 16 vCPUs (AMD EPYC).", "r²SCAN+rVV10 potentials and edges of a bulk crystal in our DFT code, 2 runs (10 to 12 atoms): 5 to 6 s each on 16 vCPUs (AMD EPYC).", "HSE06 band edges of a bulk crystal in our DFT code, 2 runs (10 to 12 atoms): 7 to 11 s each on 16 vCPUs (AMD EPYC).", "r²SCAN+rVV10 relaxation of a slab in our DFT code, 3 runs (84 to 174 atoms): 62 to 715 s each on 16 vCPUs (AMD EPYC, Intel Xeon).", "r²SCAN+rVV10 single point of a slab in our DFT code, 3 runs (84 to 174 atoms): 46 to 265 s each on 16 vCPUs (AMD EPYC, Intel Xeon)."]}